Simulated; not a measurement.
{"material": "P6₃/mmc Sc₂O₂S(0001) on Fddd Ag₂SeO₄(001)", "family": "junctions of semiconductors and insulators", "design": {"substrate": "Ag2SeO4", "film": "Sc2O2S", "fit": 1}, "method": "One abrupt interface between two stoichiometric slabs in vacuum, at 0 K, with the film strained to the substrate. Indices are on the axes of each space group's standard setting. Each crystal was relaxed beforehand in r²SCAN+rVV10 in VASP. The learned potential PET-MAD ranked its faces and endings, and with D3 chose the arrangement, and but for magnetic metals and some other magnets set the film's thinning and inner displacements and each slab's far face, which DFT holds as they are. r²SCAN+rVV10 in our DFT code (PAW, 480 eV, dipole correction) relaxed up to 6 Å on each side of the interface, and the same atoms of each slab alone, for up to three pairs of endings. The values are those of the pair with the highest work of separation less the cost of its two cuts, which is the potential's less what the bare slabs gain in DFT. Band edges are those of the unstrained bulk crystals in HSE06, plus any spin–orbit shift from r²SCAN in VASP, lined up by the atoms' potentials in each slab's middle, and followed to the interface along any field there.", "check_against_measurements": {"summary": "The valence offsets were compared with published measurements on 103 pairs, whatever face was measured, and the conduction offsets on 40, many of them derived from measured gaps. They were 0.91 and 0.93 eV off (root mean square). Half of the valence offsets were within 0.38 eV, but 19 missed by over 1 eV, and the worst by 3.9 eV. Sorted afterwards, those with a face that is said to be made neutral by a partly filled plane, or with a warning of a field, did no better than predicting no change, and those with a gap of over 6 eV were about 1.2 eV off. The work and the dipole are unchecked. About a fifth of the library was added after this comparison: most of its magnets, ordered alloys and semimetals, every crystal of over 24 atoms, and those with Pr, Nd or a noble gas.", "properties": {"valence offset": {"bar": "missed, with a mean error in a change of 0.92 eV, against a bar of 0.35 and 1.76 for predicting no change", "least_change_taken_as_resolved": "0.95 eV"}, "conduction offset": {"bar": "missed, with a mean error in a change of 0.70 eV, against a bar of 0.35 and 1.42 for predicting no change", "least_change_taken_as_resolved": "0.95 eV"}}}, "known_limit": "Our DFT code often warns that a k-mesh, which is shifted off Γ, lacks the crystal's symmetry. For 107 bulk crystals with that warning, the HSE06 gaps were within 0.1 eV of VASP's. Its effect on the slabs is untested.", "warnings": ["Nothing tests how far the two crystals would react in time, or whether this interface could be grown. Other faces, endings or oxygen contents can give very different values."], "substrate": {"formula": "Ag2SeO4", "space_group": "Fddd", "lattice_lengths_A": [5.957, 10.39, 12.924], "face": "(001)", "cells_in_the_ending": 1, "outer_planes_before_relaxing": "O₂, Ag₂Se at 1.0 Å, O₂ at 1.9 Å", "on_the_relaxed_bare_face": "each element's outermost atom lies at a depth of 0.0 Å for O, 0.9 Å for Se and 1.0 Å for Ag", "hse06_gap_eV": 2.03, "r2scan_rvv10_gap_without_spin_orbit_coupling_eV": 0.72, "spin_orbit_coupling_included": true, "bare_ionisation_energy_eV": 7.25, "bare_electron_affinity_eV": 5.22}, "film": {"formula": "Sc2O2S", "space_group": "P6_3/mmc", "lattice_lengths_A": [3.527, 3.527, 12.538], "face": "(0001)", "cells_in_the_ending": 1, "outer_planes_before_relaxing": "O, Sc at 0.5 Å, S at 2.3 Å", "on_the_relaxed_bare_face": "each element's outermost atom lies at a depth of 0.0 Å for O, 0.6 Å for Sc and 2.4 Å for S", "note": "The lattice lengths are the unstrained crystal's, and the bare levels the strained film's.", "hse06_gap_eV": 3.24, "r2scan_rvv10_gap_without_spin_orbit_coupling_eV": 2.39, "spin_orbit_coupling_included": false, "bare_ionisation_energy_eV": 6.0, "bare_electron_affinity_eV": 2.76}, "fit": "3 cells of Sc₂O₂S(0001) on 1 of Ag₂SeO₄(001), with [01-10] along [100], in 30.9 Å² and 94 atoms; the film is strained by −1.8% and −2.5% in the plane and +1.7% along its normal", "values": {"valence_offset_eV": 0.86, "conduction_offset_eV": 2.07, "work_of_separation_J_per_m2": 0.9, "shortest_distance_across_A": 2.29, "interface_dipole_eV": -0.39, "alignment": "staggered (type II), with the lower conduction edge in Ag₂SeO₄ and the higher valence edge in Sc₂O₂S"}, "standard_errors": {}, "definitions": {"valence_offset_eV": "The film's valence edge less the substrate's.", "conduction_offset_eV": "The film's conduction edge less the substrate's.", "work_of_separation_J_per_m2": "The energy to part the interface into two relaxed slabs, with the film still strained.", "shortest_distance_across_A": "The shortest distance between an atom of the substrate and one of the film.", "interface_dipole_eV": "How far joining raises the film's levels against the substrate's, from where a common vacuum level puts them."}, "search": ["the learned potential PET-MAD, with D3's dispersion, relaxed 32 placings, and has a work of separation of 0.98 J/m² for this one", "Ag₂SeO₄ ends, before relaxing and in one cell of its face, in O₂, Ag₂Se at 1.0 Å, O₂ at 1.9 Å", "Sc₂O₂S ends, before relaxing and in one cell of its face, in O, Sc at 0.5 Å, S at 2.3 Å"], "other_endings": [], "bonding": "shortest distance across 2.29 Å (Sc–O, the film's atom first); contacts within 1.17 times their covalent radii and 0.7 Å of both atoms' shortest: Sc–O 6.5 per nm² at 2.29 Å, O–Ag 6.5 per nm² at 2.39–2.40 Å", "structure": {"cell_A": [[5.957, 0.0, 0.0], [-2.979, 5.195, 0.0], [0.0, 0.0, 53.76]], "symbols": "O O Ag Ag Se O O O O Ag Ag Se O O O O Ag Ag Se O O O O Ag Ag Se O O O O Ag Ag Se O O O O Ag Ag Se O O O O Ag Ag Se O O O Sc S Sc O O Sc S Sc O O Sc S Sc O O Sc S Sc O O Sc S Sc O O Sc S Sc O O Sc S Sc O O Sc S Sc O O Sc S Sc O", "substrate_atoms": 49, "positions_from_the_learned_potential_A": [[2.04, 4.18, 6.7], [0.94, 1.03, 6.7], [0.07, 3.35, 7.69], [2.9, 1.87, 7.7], [-0.0, 0.01, 7.6], [4.98, 0.99, 8.55], [-2.0, 4.22, 8.54], [2.43, 1.61, 10.03], [0.54, 3.59, 10.03], [-1.54, 4.46, 10.89], [4.52, 0.74, 10.89], [1.49, 2.6, 10.97], [2.43, 3.59, 11.91], [0.55, 1.6, 11.91], [-0.94, 4.2, 13.23], [3.91, 0.99, 13.23], [2.98, 3.3, 14.18], [0.0, 1.89, 14.18], [2.98, 0.0, 14.18], [2.04, 0.99, 15.14], [0.94, 4.2, 15.14], [-0.55, 1.6, 16.46], [3.53, 3.59, 16.46], [1.49, 4.49, 17.42], [1.49, 0.7, 17.42], [-1.49, 2.6, 17.42], [-0.55, 3.59, 18.37], [3.53, 1.6, 18.37], [2.04, 4.2, 19.69], [0.94, 0.99, 19.69], [-0.0, 3.3, 20.65], [2.98, 1.89, 20.65], [0.0, 0.0, 20.65], [5.02, 0.99, 21.6], [-2.04, 4.2, 21.6], [2.43, 1.6, 22.92], [0.55, 3.59, 22.92], [-1.49, 4.5, 23.86], [4.59, 0.71, 23.8], [1.51, 2.61, 23.88], [2.43, 3.64, 24.82], [0.6, 1.64, 24.88], [-0.77, 4.07, 26.18], [3.62, 1.2, 25.84], [3.11, 3.34, 27.18], [-0.26, 1.91, 27.19], [2.98, 0.13, 26.92], [1.87, 1.01, 27.79], [1.3, 4.75, 27.79], [-0.39, 1.23, 47.06], [-1.38, 2.96, 46.45], [0.61, 2.96, 44.65], [-1.37, 2.96, 42.85], [-0.39, 1.23, 42.31], [-1.37, 2.96, 40.66], [-0.38, 1.23, 40.11], [0.62, 2.96, 38.3], [-0.38, 1.23, 36.49], [-1.37, 2.96, 35.94], [-0.39, 1.23, 34.3], [-1.37, 2.96, 33.76], [0.66, 2.94, 31.95], [-1.37, 2.96, 30.31], [-0.38, 1.31, 29.51], [2.59, 2.96, 47.06], [1.6, 4.69, 46.45], [-2.37, 4.69, 44.65], [1.6, 4.69, 42.85], [2.59, 2.96, 42.31], [1.61, 4.69, 40.66], [2.6, 2.96, 40.11], [-2.36, 4.69, 38.3], [2.6, 2.96, 36.49], [1.61, 4.69, 35.94], [2.6, 2.96, 34.3], [1.61, 4.69, 33.75], [-2.4, 4.72, 31.95], [1.59, 4.7, 30.05], [2.67, 3.0, 29.53], [-0.39, 4.69, 47.06], [1.6, 1.23, 46.45], [3.59, 1.22, 44.65], [1.6, 1.22, 42.85], [-0.39, 4.69, 42.31], [1.61, 1.23, 40.66], [-0.38, 4.69, 40.11], [3.59, 1.23, 38.3], [-0.38, 4.69, 36.49], [1.61, 1.23, 35.94], [-0.39, 4.69, 34.29], [1.6, 1.23, 33.75], [3.58, 1.21, 31.94], [1.63, 1.22, 30.06], [-0.43, 4.61, 29.73]], "relaxed_positions_A": [[2.04, 4.18, 6.7], [0.94, 1.03, 6.7], [0.07, 3.35, 7.69], [2.9, 1.87, 7.7], [-0.0, 0.01, 7.6], [4.98, 0.99, 8.55], [-2.0, 4.22, 8.54], [2.43, 1.61, 10.03], [0.54, 3.59, 10.03], [-1.54, 4.46, 10.89], [4.52, 0.74, 10.89], [1.49, 2.6, 10.97], [2.43, 3.59, 11.91], [0.55, 1.6, 11.91], [-0.94, 4.2, 13.23], [3.91, 0.99, 13.23], [2.98, 3.3, 14.18], [0.0, 1.89, 14.18], [2.98, 0.0, 14.18], [2.04, 0.99, 15.14], [0.94, 4.2, 15.14], [-0.55, 1.6, 16.46], [3.53, 3.59, 16.46], [1.49, 4.49, 17.42], [1.49, 0.7, 17.42], [-1.49, 2.6, 17.42], [-0.55, 3.59, 18.37], [3.53, 1.6, 18.37], [2.04, 4.2, 19.69], [0.94, 0.99, 19.69], [0.0, 3.3, 20.65], [2.98, 1.89, 20.65], [0.0, 0.0, 20.65], [5.02, 0.99, 21.6], [-2.04, 4.2, 21.6], [2.43, 1.6, 22.92], [0.55, 3.59, 22.92], [-1.48, 4.51, 23.86], [4.59, 0.69, 23.8], [1.51, 2.61, 23.88], [2.43, 3.64, 24.81], [0.6, 1.64, 24.87], [-0.76, 4.07, 26.16], [3.63, 1.2, 25.83], [3.13, 3.34, 27.18], [-0.26, 1.91, 27.19], [2.99, 0.14, 26.91], [1.88, 1.02, 27.77], [1.3, 4.74, 27.77], [-0.38, 1.22, 47.05], [-1.37, 2.95, 46.44], [0.61, 2.95, 44.65], [-1.37, 2.95, 42.84], [-0.39, 1.22, 42.3], [-1.37, 2.96, 40.65], [-0.38, 1.22, 40.1], [0.62, 2.95, 38.29], [-0.38, 1.22, 36.48], [-1.37, 2.96, 35.94], [-0.39, 1.23, 34.29], [-1.37, 2.96, 33.75], [0.66, 2.94, 31.94], [-1.37, 2.96, 30.28], [-0.38, 1.3, 29.49], [2.59, 2.96, 47.05], [1.6, 4.69, 46.44], [-2.37, 4.68, 44.65], [1.61, 4.69, 42.84], [2.59, 2.95, 42.3], [1.61, 4.69, 40.65], [2.6, 2.96, 40.1], [-2.36, 4.69, 38.29], [2.6, 2.96, 36.48], [1.61, 4.69, 35.94], [2.6, 2.95, 34.29], [1.61, 4.68, 33.74], [-2.4, 4.72, 31.94], [1.59, 4.69, 30.04], [2.66, 3.0, 29.51], [-0.38, 4.69, 47.05], [1.6, 1.22, 46.44], [3.59, 1.22, 44.65], [1.61, 1.22, 42.84], [-0.39, 4.69, 42.3], [1.61, 1.22, 40.65], [-0.38, 4.69, 40.1], [3.6, 1.22, 38.29], [-0.38, 4.69, 36.48], [1.61, 1.22, 35.94], [-0.38, 4.69, 34.28], [1.6, 1.22, 33.74], [3.58, 1.21, 31.92], [1.63, 1.21, 30.04], [-0.43, 4.61, 29.7]], "largest_force_eV_per_A": 0.062}, "notes_on_the_results": {"warnings": ["In the slab of Sc₂O₂S, the elements' potentials have shifted from the bulk's by amounts that differ by 0.29 eV, and their mean places its edges."]}, "run_times": ["structure search with the learned potential PET-MAD and D3 (94 atoms): 202 s on 16 vCPUs (AMD EPYC).", "r²SCAN+rVV10 potentials and edges of a bulk crystal in our DFT code, 2 runs (10 to 14 atoms): 7 s each on 16 vCPUs (AMD EPYC, Intel Xeon).", "HSE06 band edges of a bulk crystal in our DFT code, 2 runs (10 to 14 atoms): 10 to 20 s each on 16 vCPUs (AMD EPYC).", "r²SCAN+rVV10 relaxation of a slab in our DFT code, 3 runs (45 to 94 atoms): 56 to 347 s each on 16 vCPUs (Intel Xeon).", "r²SCAN+rVV10 single point of a slab in our DFT code, 3 runs (45 to 94 atoms): 37 to 126 s each on 16 vCPUs (Intel Xeon)."]}